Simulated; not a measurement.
{"property": "nucleation of a metal on a surface: a small cluster, flat against heaped", "metal": "Ti", "atoms": 6, "substrate": "Mo(110)", "series": ["Ti clusters on Mo(110), by the number of atoms", "Clusters of 6 atoms on Mo(110), by the metal", "Clusters of 6 Ti atoms, by the substrate"], "slab": "The slab was cut from the bulk crystal, and its lowest 48 atoms are held. Its cell has 96 atoms.", "method": "Plane-wave PAW DFT, with a dipole correction, a 3×3 k-mesh and 0.15 eV of Gaussian smearing, from which the energies are extrapolated to none. r²SCAN+rVV10 (cutoff 450 eV) chose the structures. RPBE (420 eV) and PBEsol (420 eV) relaxed those again wherever they give a value, with no wider search. Each of these has its own lattice constant. In the DFT code each final energy had a search for lower electronic states with collinear spins, which doesn't try every magnetic order. There is no spin–orbit, zero-point or thermal term, and no vibrations were calculated. The free atom is in each method's lowest state, which needn't be the real atom's.", "search": "The learned potentials PET-MAD-S v1.6.0 and PET-OMat-S v1.0.0 (with D3) relaxed 200 random, grown and altered starts, and any that split or came within 4.3 Å of its periodic image was dropped. r²SCAN+rVV10 at 450 eV on a 2×2 k-mesh shifted off Γ began to relax 15 of their low structures, and went on with 7, of which 3 had the full settings. A potential also chose some of the relaxations' steps, but every structure here ends on DFT's own forces (at most 0.06 eV/Å, or 0.08 in the other relaxed methods).", "definitions": "A cluster is heaped if an atom sits on top of others, or stands over 1.2 Å above one and clearly further from the slab, so an upright one counts. Any other is called flat, and can be tilted, puckered or even three-dimensional. Either may be a saddle. One under which a bond of the slab has parted counts apart, as reacted. Reactions, alloying and defects weren't searched for. But for their difference, the energies are of the lower of flat and heaped, and a positive binding is a gain.", "known_errors": "This method missed our own marks against measurements. In r²SCAN+rVV10, dimers' binding on metals had a median error of 47% (0.09 eV; always guessing the measured median gives 34%), too strong in 6 of 14, with the right sign in 10 of 11 changes over 0.1 eV. Lone atoms' binding, nearly all on metals, had a median error of 26% (0.53 eV; always guessing the measured median gives 15%), too strong in 21 of 26, with the right sign in 48 of 62 changes over 0.1 eV. Whether the flat cluster of six is the lower gave the observed wetting in 50 of 59 pairs, and wrongly said 'wets' in 9 and 'does not wet' in 0, while guessing that metals alone are wetted gets 50. No nitride, silica or passivated face was among these. A search of twice the effort from another seed, on 25 random pairs of this sort, ended over 0.1 eV lower for 8 of 129 structures and as much higher for 1 (by at most 1.2 eV, or 11% of that one's binding against free atoms). It found 6 forms that the first hadn't, and missed 3. With a denser mesh (and a metal one layer thicker) or a wider sheet, the binding per atom of 12 clusters of four against free atoms moved by at most 0.09 eV (2%). Heaped less flat moved by at most 0.11 eV (10% of its mean size), but for one case whose new search missed the lowest heap, by 2.0 eV.", "energies_eV": {"heaped less flat, for the whole cluster (positive if flat is lower)": {"r²SCAN+rVV10": 1.88, "RPBE": 1.81, "PBEsol": 1.88}, "binding per atom, against lone adatoms": {"r²SCAN+rVV10": 0.29, "RPBE": 0.35, "PBEsol": 0.44}, "binding of the last atom, against a lone adatom": {"r²SCAN+rVV10": 0.39, "RPBE": 0.43, "PBEsol": 0.53}, "energy per atom over the bulk metal": {"r²SCAN+rVV10": -0.26, "RPBE": -0.22, "PBEsol": -0.26}, "binding per atom, against free atoms": {"r²SCAN+rVV10": 5.14, "RPBE": 5.03, "PBEsol": 6.08}, "binding against two clusters, of 4 and 2 atoms": {"r²SCAN+rVV10": 0.55, "RPBE": 0.46, "PBEsol": 0.53}, "binding against two clusters, of 3 and 3 atoms": {"r²SCAN+rVV10": 0.66, "RPBE": 0.61, "PBEsol": 0.7}}, "agreement_on_the_sign": {"heaped less flat, for the whole cluster (positive if flat is lower)": "all 3 methods agree", "binding per atom, against lone adatoms": "all 3 methods agree"}, "structures_in_r²SCAN+rVV10": {"surface_cell_ang": [[10.89, -7.7], [7.26, 10.27]], "flat": {"shape": "planar", "raised_atoms": 0, "distances_between_neighbours_ang": [2.76, 2.77, 2.86, 2.87, 2.88, 2.89, 2.99, 3.16, 3.17], "each_atom's_nearest_in_the_slab_ang": ["Mo 2.57, Mo 2.57, Mo 2.91", "Mo 2.56, Mo 2.60", "Mo 2.56, Mo 2.72", "Mo 2.56, Mo 2.60, Mo 2.91", "Mo 2.54, Mo 2.56", "Mo 2.55, Mo 2.57"], "heights_over_the_clean_slab's_highest_atom_but_H_ang": [2.06, 2.07, 2.19, 2.07, 2.01, 2.03], "largest_move_of_a_slab_atom_but_H_ang": 0.14, "bader_charge_e": 3.67, "atoms'_Hirshfeld_moments_muB": [-0.7, -0.2, 0.5, 1.0, -0.7, 1.0], "moment_of_the_cell_muB": 0.9, "work_function_eV": 3.65, "binding_within_the_cluster_lifted_off_and_frozen_eV": 9.24, "binding_of_that_frozen_cluster_to_the_slab_eV": 21.57, "distance_to_its_periodic_image_ang": 8.1, "atoms_from_its_middle_ang": ["Ti 2.55 -0.52 -0.01", "Ti 1.50 2.15 0.00", "Ti -0.21 -0.31 0.12", "Ti -1.38 2.19 0.00", "Ti -3.08 -0.47 -0.06", "Ti 0.62 -3.04 -0.04"], "nearest_slab_atoms_ang": ["Mo -3.96 -1.73 -2.08", "Mo 1.53 -1.73 -2.04", "Mo -2.14 0.84 -2.04", "Mo 0.61 0.85 -2.02", "Mo 3.35 0.87 -2.01", "Mo -0.30 -4.32 -2.07", "Mo -0.30 3.44 -2.01", "Mo 2.43 3.43 -2.07", "Mo -1.23 -1.76 -1.94", "Mo -3.05 3.44 -2.03", "Mo 4.26 -1.73 -2.03", "Mo -4.85 0.85 -2.00", "Mo 2.43 -4.29 -2.01"]}, "heaped": {"shape": "three-dimensional", "raised_atoms": 1, "distances_between_neighbours_ang": [2.45, 2.46, 2.6, 2.69, 2.89, 2.98, 3.07, 3.13, 3.13, 3.17], "each_atom's_nearest_in_the_slab_ang": ["Mo 2.35", "Mo 2.42, Mo 2.77", "Mo 2.52, Mo 2.61", "Mo 2.55, Mo 2.59", "Mo 2.55, Mo 2.60, Mo 2.84", "Mo 3.22"], "heights_over_the_clean_slab's_highest_atom_but_H_ang": [2.04, 2.08, 2.07, 2.08, 2.04, 3.39], "largest_move_of_a_slab_atom_but_H_ang": 0.18, "bader_charge_e": 3.02, "atoms'_Hirshfeld_moments_muB": [0.3, 0.3, -0.1, 0.3, 1.1, 1.3], "moment_of_the_cell_muB": 3.1, "work_function_eV": 3.7, "binding_within_the_cluster_lifted_off_and_frozen_eV": 10.31, "binding_of_that_frozen_cluster_to_the_slab_eV": 18.63, "distance_to_its_periodic_image_ang": 7.7, "atoms_from_its_middle_ang": ["Ti -1.18 -2.37 -0.24", "Ti 1.32 0.91 -0.20", "Ti 1.87 -2.02 -0.21", "Ti -1.81 0.74 -0.20", "Ti -0.16 3.40 -0.25", "Ti -0.05 -0.67 1.11"], "nearest_slab_atoms_ang": ["Mo -1.82 -3.20 -2.34", "Mo 1.85 2.04 -2.27", "Mo 0.92 -3.19 -2.23", "Mo -0.88 1.98 -2.24", "Mo -2.71 -0.61 -2.22", "Mo 0.92 4.58 -2.30", "Mo 2.75 -0.62 -2.23", "Mo 0.04 -0.62 -2.11", "Mo -1.82 4.55 -2.24", "Mo 3.66 -3.18 -2.25", "Mo -3.63 1.98 -2.24"]}}, "lone_adatom": {"binding_against_the_free_atom_eV": {"r²SCAN+rVV10": 4.84, "RPBE": 4.67, "PBEsol": 5.64}, "in_r²SCAN+rVV10": {"each_atom's_nearest_in_the_slab_ang": ["Mo 2.53, Mo 2.53, Mo 2.90, Mo 2.90"], "heights_over_the_clean_slab's_highest_atom_but_H_ang": [1.97], "largest_move_of_a_slab_atom_but_H_ang": 0.08, "bader_charge_e": 0.76, "atoms'_Hirshfeld_moments_muB": [1.2], "moment_of_the_cell_muB": 1.3, "work_function_eV": 4.29}}, "free_atom's_unpaired_electrons": {"r²SCAN+rVV10": 4.0, "RPBE": 3.7, "PBEsol": 4.0}, "bulk_metal_cohesive_energy_eV": {"r²SCAN+rVV10": 4.87, "RPBE": 4.81, "PBEsol": 5.82}, "clean_slab_in_r²SCAN+rVV10": {"work_function_eV": 4.75}, "other_runs": "Those of the lone adatom, the clean slab and the other references are in this pair's record of two atoms, and each smaller cluster's in its own.", "run_times": ["search for a cluster's structures on the learned potential PET-MAD-S v1.6.0 (102 atoms): 413 s on 8 vCPUs (AMD EPYC).", "search for a cluster's structures on the learned potential PET-OMat-S v1.0.0 (102 atoms): 320 s on 8 vCPUs (AMD EPYC).", "r²SCAN+rVV10 points of a first look at a cluster (first steps chosen on PET-MAD-S v1.6.0, corrected to them), in the DFT code, 9 runs (102 atoms): 510 to 4,440 s each on 16 vCPUs (AMD EPYC, AMD EPYC 9755, Intel Xeon, Intel Xeon 6975P-C).", "r²SCAN+rVV10 points of a first look at a cluster (first steps chosen on PET-OMat-S v1.0.0, corrected to them), in the DFT code, 6 runs (102 atoms): 357 to 4,292 s each on 16 vCPUs (AMD EPYC, AMD EPYC 9R45, Intel Xeon, Intel Xeon 6975P-C, Intel Xeon Platinum 8375C).", "r²SCAN+rVV10 points that relax a cluster (first steps chosen on PET-MAD-S v1.6.0, corrected to them), in the DFT code, 4 runs (102 atoms): 381 to 757 s each on 16 vCPUs (AMD EPYC, AMD EPYC 9755, Intel Xeon).", "r²SCAN+rVV10 points that relax a cluster, with the search for lower states (first steps chosen on PET-OMat-S v1.0.0, corrected to them), in the DFT code, 2 runs (102 atoms): 1,977 to 4,114 s each on 32 vCPUs (Intel Xeon).", "r²SCAN+rVV10 points that relax a cluster, with the search for lower states (first steps chosen on PET-MAD-S v1.6.0, corrected to them), in the DFT code (102 atoms): 2,676 s on 32 vCPUs (AMD EPYC 9755).", "RPBE points that relax a cluster, with the search for lower states (first steps chosen on PET-OMat-S v1.0.0, corrected to them), in the DFT code (102 atoms): 634 s on 32 vCPUs (AMD EPYC).", "PBEsol points that relax a cluster, with the search for lower states (first steps chosen on PET-OMat-S v1.0.0, corrected to them), in the DFT code (102 atoms): 1,271 s on 32 vCPUs (Intel Xeon).", "r²SCAN+rVV10 single points of a cluster lifted off its slab, with the search for lower states, in the DFT code, 2 runs (6 atoms): 1,450 to 1,620 s each on 8 vCPUs (Intel Xeon).", "RPBE points that relax a cluster, with the search for lower states (first steps chosen on PET-MAD-S v1.6.0, corrected to them), in the DFT code (102 atoms): 1,245 s on 32 vCPUs (Intel Xeon).", "PBEsol points that relax a cluster, with the search for lower states (first steps chosen on PET-MAD-S v1.6.0, corrected to them), in the DFT code (102 atoms): 1,148 s on 32 vCPUs (AMD EPYC 9755)."]}